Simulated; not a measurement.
{"film": "amorphous In–Ga–Zn oxide (In:Ga:Zn = 10:1:1)", "defect": "one added O", "series": "Added O atoms in amorphous In–Ga–Zn oxide (In:Ga:Zn = 10:1:1), from site to site", "method": "Plane-wave PAW DFT in our DFT code, at the one k-point (¼, ¼, ¼) and at the film's own fixed lattice. r²SCAN found the structures, with the middle of a smooth cutoff at 330 eV in the searches and then at 540 eV. HSE06, DD-PBE0 and HISS are single points at those structures, at 510 eV. DD-PBE0 has 1/ε∞ = 0.25 of exact exchange, by the film's calculated ε∞, and HISS is a double range-separated hybrid. An even number of electrons was relaxed without spin, and then tested for a lower magnetic state in r²SCAN, but in the hybrids only at a peroxide's saddles with a narrow gap. \"HSE06, relaxed\" is no single point, but has each structure converged again in HSE06. At each charge DFT relaxed starting structures about the site. Where a first round of those gave a form of the wanted sort, with an even number of electrons, a learned potential proposed more. The lowest form of that sort was taken, which needn't be the lowest in the cell. Where hops were searched, it then settled, step by step, into any lower minimum that it reaches with its charge kept, either over less than 0.2 eV or, if that minimum is no hop away, by a way no higher than its lowest hop. The film wasn't annealed about it. At −2 the added O is an oxide ion like the rest, and is taken to be the one that is left over when all O are matched to the perfect film's sites by the least movement. At 0 two O are bonded, as a peroxide. The first starts lay within about 3.5 Å of the chosen O, and were followed wherever they relaxed to. The charge −1, which has one hole within 4.2 Å of the added O, was searched from their forms. A single hole counts as trapped if two atoms have at least 0.45 of its spin in r²SCAN, by Hirshfeld's moments. r²SCAN tends to spread a hole, and to distort the film too little about it. It may find none where a hybrid would, and the hybrids' single points may bind one too weakly. That, or a missed form, would make the correlation energy U too low. So a hole was also relaxed in HSE06 directly, with the metals pushed back from one O near the defect, and the spin set there. It began from r²SCAN's lowest minimum, or from the form with no hole, and r²SCAN's starts may include its result. In \"HSE06, relaxed\", levels and comparisons between sites take the lower of the two forms, unless that hole went over 4.2 Å away. Where it's over 0.1 eV the lower, those comparisons leave out the other methods' values that involve this charge, as a film's means always do. They leave out those values in every method where HSE06's hole didn't stay at the defect, and r²SCAN's lies over 0.2 eV above one that spread or went elsewhere. A hop moves the defect by over 1.5 Å, or changes which anions are bonded to each other. It keeps its charge all the way, and in r²SCAN has a barrier back of at least 0.15 eV. Ways on which the charge leaves for a band weren't aimed at, and don't count. An oxide ion often moves by pushing on the next, so any O within 3 Å of it may make that move. But where the spare's own place moves no more than 1.5 Å, it's called a rearrangement, and isn't ranked among the ion's hops. A peroxide's paths were searched without spin, so a lower one on which its two holes part would be missed. A hop's barrier is r²SCAN's highest saddle over the start, with no zero-point energy or correction for images. Where it has several, those within 0.1 eV of that one were tested too, and some lower ones, as where its prefactor is large. So was every saddle at which a peroxide's bond is over 1.6 Å long, or shared with a third O, as the hybrids raise those. Its rate adds the waiting time over any of them that lengthens the wait by a quarter or more in some method. An untested one may still be the slowest. A rate is along that one way, and counts no time in any minimum but the start. A hop's end may fall further. A single hop may be undone, so these aren't the activation energies of diffusion. Climbing-image nudged elastic bands (NEBs) ran towards the likeliest neighbouring minima. A saddle was sought at each hump, and any that converged was relaxed down both sides, until saddles, or NEBs with no hump, joined the two ends, or a few rounds had run. The lowest hops found are given, with each sort of end in turn. Rates are from harmonic transition-state theory with quantum modes and no thermal expansion, times Skodje and Truhlar's tunnelling factor for a parabolic barrier. A prefactor is one saddle's rate divided by exp(−barrier/kT), so it includes the zero-point energy, which the barrier leaves out. Every method's rate has r²SCAN's prefactor, in which any other mode within 15 cm⁻¹ of zero counts as 15. The modes are the whole cell's, at the lower cutoff. Structures and charges are r²SCAN's. A way that was still unjoined after a few rounds of NEBs was dropped, unless those put it under every joined hop, in which case more were run. In, Ga and Zn count as bonded to O, F or N within 2.65, 2.35 and 2.5 Å, and to Cl within 0.35 more. Two anions are bonded within 2.1 Å, or 2.3 with Cl. A metal's count of O leaves out an added O₂. Its bond to O is broken or made if it passes that length by 0.15 Å on both sides.", "film's_making": "The film is modelled by 7 cubic, periodic and stoichiometric cells of 177 atoms, with no surface and no hydrogen of their own. A learned potential cooled each from a melt, at 30 K/ps from 1,900 to 700 K, at no pressure. Most compositions were cooled more slowly, but those like this one then tend to crystallise. 1 more of this film's cells was dropped for beginning to crystallise. r²SCAN relaxed the cells to zero pressure, though a cube keeps a shear stress of about 1 GPa, and aged them: it put a vacancy (neutral, and +2) or a proton at each O, or a hydride beside each metal atom, relaxed, undid that and relaxed again, and kept any form that was over 0.04 eV lower with no O–O or metal–metal bond. A wider search can still find lower ones. A sputtered or ALD film isn't made so, and its structure may differ.", "known_errors": "At 14 sites of seven such defects in two compositions, r²SCAN's search was repeated with about twice the starts and paths. Two, of F and Cl in an O's place, found lower starts and hadn't ended. Of the others' 14 lowest barriers, eight stayed within 0.05 eV, and six fell, by 3 to 23%, so a lower hop is often missed. Converged again in cells four times as large, in r²SCAN at the lower cutoff, 13 barriers moved by 0.06 eV (root mean square; 4% of their mean), and one of them by about 20%. Another, which moves 26 atoms, didn't converge there. At the same structures, 94 r²SCAN barriers, none of them O₂'s, differed in VASP by 0.05 eV (root mean square; 4% of their mean), and the oxide ion's by 9%. Against the RPA at the same structures, 131 barriers of F, Cl, N₂ and the oxide ion differed by 8% in r²SCAN, 4% in HSE06, 5% in DD-PBE0 and 14% in HISS (root mean squares, over their mean of 1.3 eV). But 31 of a peroxide were on average 5% under the RPA's in r²SCAN, and 28% over it in HSE06, 33% in DD-PBE0 and 55% in HISS. These defects' prefactors weren't tested, and nor was the harmonic approximation.", "lab_check": "We know of no measured barrier or rate that is surely this defect's, so these values are unchecked.", "cell": {"atoms": "In60 Ga6 Zn6 O105", "side_Å": 13.35, "film's_density_g/cm³": 6.57}, "site": "cell 5, site 176, an O that was chosen at random, apart from its cell's others", "charges": [{"charge": "−2", "start": {"it_is": "an oxide ion", "its_anions": [{"atom": "O", "its_metals_(and_how_many_O_each_has)": "Zn at 2.04 Å (5 O), In at 2.16 Å (6 O), In at 2.30 Å (6 O), In at 2.40 Å (6 O)", "Bader_charge_e": -1.29}]}, "other_charges'_lowest_forms,_with_electrons_at_the_conduction_edge": {"0": {"away_Å": 4.6, "over_this_start,_with_that_move_but_no_barrier_eV": {"r²SCAN": 1.18, "HSE06": 1.31, "DD-PBE0": 1.93, "HISS": 2.14, "HSE06, relaxed": 1.41}}, "−1": {"away_Å": 0.3, "over_this_start,_with_that_move_but_no_barrier_eV": {"r²SCAN": 0.83, "HSE06": 1.05, "DD-PBE0": 1.35, "HISS": 1.34, "HSE06, relaxed": 1.08}}}, "search": "43 relaxations at neighbouring places, 24 NEBs and 22 saddles, some of which may be the same", "hops": [{"hop": "the spare oxide ion moves on", "the_spare's_place_moves,_whichever_O_takes_it,_by_Å": 4.28, "saddles_on_the_way": 1, "film's_change": {"furthest_move": "O by 1.92 Å", "move_over_0.5_Å": "7 O and 2 In", "bonds_broken": "9 In–O", "bonds_made": "7 In–O"}, "saddle": {"its_unstable_mode_moves_most": "O", "moving_O's_metals": "In at 2.05 Å (5 O), In at 2.16 Å (6 O), In at 2.18 Å (6 O), In at 2.65 Å (7 O)", "atoms_within_3.5_Å_of_the_moving_O_xyz": "O 0.00 0.00 0.00; In 0.67 -1.83 -0.65; In 0.80 1.90 0.67; In -2.01 0.85 -0.01; O -0.95 1.20 2.05; In -0.05 -0.72 2.55; O -0.81 2.54 -0.63; O 1.46 -1.86 1.40; O -2.00 0.23 -2.03; O 1.71 -0.67 -2.28; In -0.38 1.60 -2.57; O -1.28 -2.65 -0.97; O 1.64 0.85 2.55; O 2.85 1.43 0.11; O -1.12 -2.55 1.94; In 3.07 -0.36 1.50", "imaginary_wavenumber_cm⁻¹": 96}, "end": {"it_is": "an oxide ion", "its_anions": [{"atom": "O", "its_metals_(and_how_many_O_each_has)": "In at 2.11 Å (5 O), In at 2.17 Å (5 O), In at 2.26 Å (6 O), In at 2.31 Å (6 O)", "Bader_charge_e": -1.29}]}, "end_over_the_start_eV": {"r²SCAN": 0.71, "HSE06": 0.69, "DD-PBE0": 0.69, "HISS": 0.72, "HSE06, relaxed": 0.66}, "barrier_eV": {"r²SCAN": 1.28, "HSE06": 1.23, "DD-PBE0": 1.23, "HISS": 1.25, "HSE06, relaxed": 1.21}, "barrier's_range_across_methods": {"eV": 0.07, "percent_of_their_mean": 6}, "zero-point_change_eV": 0.02, "rates": {"100 °C": {"prefactor_THz": 4.8, "log10_of_the_rate_per_second": {"r²SCAN": -4.6, "HSE06": -3.9, "DD-PBE0": -4.0, "HISS": -4.2, "HSE06, relaxed": -3.7}, "range_in_decades": 0.9}, "250 °C": {"prefactor_THz": 5.4, "log10_of_the_rate_per_second": {"r²SCAN": 0.4, "HSE06": 0.9, "DD-PBE0": 0.9, "HISS": 0.7, "HSE06, relaxed": 1.1}, "range_in_decades": 0.7}, "400 °C": {"prefactor_THz": 5.7, "log10_of_the_rate_per_second": {"r²SCAN": 3.2, "HSE06": 3.6, "DD-PBE0": 3.5, "HISS": 3.4, "HSE06, relaxed": 3.7}, "range_in_decades": 0.5}}}, {"hop": "the spare oxide ion moves on", "the_spare's_place_moves,_whichever_O_takes_it,_by_Å": 6.33, "saddles_on_the_way": 4, "film's_change": {"furthest_move": "O by 2.74 Å", "move_over_0.5_Å": "10 O, 4 In and 2 Zn", "bonds_broken": "9 In–O", "bonds_made": "10 In–O, 1 Ga–O and 1 Zn–O"}, "saddle": {"its_unstable_mode_moves_most": "O", "moving_O's_metals": "Zn at 2.04 Å (5 O), In at 2.20 Å (6 O), Zn at 2.34 Å (5 O), In at 2.44 Å (6 O)", "atoms_within_3.5_Å_of_the_moving_O_xyz": "O 0.00 0.00 0.00; Zn -1.06 -1.28 1.19; In -0.10 -1.47 -1.63; Zn 0.38 1.83 -1.41; In -1.27 1.46 1.47; O 1.31 0.19 -2.22; In 2.60 -0.30 -0.64; O -2.61 -0.06 0.70; O -0.53 2.77 0.08; In -2.51 0.52 -1.28; O 1.67 -2.31 -0.77; O -1.50 -2.60 -0.31; O -1.03 -0.23 2.93; O 0.09 -2.69 2.04", "imaginary_wavenumber_cm⁻¹": 84}, "end": {"it_is": "an oxide ion", "its_anions": [{"atom": "O", "its_metals_(and_how_many_O_each_has)": "Ga at 2.02 Å (5 O), In at 2.10 Å (5 O), In at 2.14 Å (5 O), In at 2.35 Å (5 O)", "Bader_charge_e": -1.31}]}, "end_over_the_start_eV": {"r²SCAN": 0.32, "HSE06": 0.33, "DD-PBE0": 0.34, "HISS": 0.39, "HSE06, relaxed": 0.31}, "barrier_eV": {"r²SCAN": 1.42, "HSE06": 1.46, "DD-PBE0": 1.47, "HISS": 1.62, "HSE06, relaxed": 1.44}, "barrier's_range_across_methods": {"eV": 0.2, "percent_of_their_mean": 13}, "zero-point_change_eV": -0.02, "rates": {"100 °C": {"prefactor_THz": 6.1, "log10_of_the_rate_per_second": {"r²SCAN": -6.4, "HSE06": -6.9, "DD-PBE0": -7.0, "HISS": -9.1, "HSE06, relaxed": -6.7}, "range_in_decades": 2.7}, "250 °C": {"prefactor_THz": 5.4, "log10_of_the_rate_per_second": {"r²SCAN": -0.9, "HSE06": -1.3, "DD-PBE0": -1.4, "HISS": -2.8, "HSE06, relaxed": -1.2}, "range_in_decades": 1.9}, "400 °C": {"prefactor_THz": 5.2, "log10_of_the_rate_per_second": {"r²SCAN": 2.1, "HSE06": 1.8, "DD-PBE0": 1.7, "HISS": 0.6, "HSE06, relaxed": 1.9}, "range_in_decades": 1.5}}, "notes": ["Much of the cell rearranges on the way, so its barrier and prefactor may depend strongly on the cell's size."]}], "barriers_of_the_other_hops_that_were_found,_in_r²SCAN_at_the_lower_cutoff_eV": [1.53, 1.97], "notes": ["While its hops were searched, it settled 0.07 eV under the first search's lowest form, in r²SCAN, and they start from there.", "In r²SCAN, HSE06 and relaxed HSE06, another charge's lowest form lies under the top of every hop that was found, so it may sooner change its charge. Doing so in place may take more."]}, {"charge": "0", "start": {"it_is": "a peroxide ion", "bonds": ["O–O at 1.471 Å"], "its_anions": [{"atom": "O", "its_metals_(and_how_many_O_each_has)": "In at 2.12 Å (5 O), Ga at 2.15 Å (5 O)", "Bader_charge_e": -0.69}, {"atom": "O", "its_metals_(and_how_many_O_each_has)": "In at 2.17 Å (6 O), In at 2.18 Å (5 O)", "Bader_charge_e": -0.69}]}, "other_charges'_lowest_forms,_with_electrons_at_the_conduction_edge": {"−1": {"away_Å": 4.6, "over_this_start,_with_that_move_but_no_barrier_eV": {"r²SCAN": -0.34, "HSE06": -0.26, "DD-PBE0": -0.58, "HISS": -0.8, "HSE06, relaxed": -0.33}}, "−2": {"away_Å": 4.6, "over_this_start,_with_that_move_but_no_barrier_eV": {"r²SCAN": -1.18, "HSE06": -1.31, "DD-PBE0": -1.93, "HISS": -2.14, "HSE06, relaxed": -1.41}}}, "search": "36 relaxations at neighbouring places, 12 NEBs and 19 saddles, some of which may be the same", "hops": [{"hop": "the O–O bond passes to another pair of O", "saddles_on_the_way": 1, "film's_change": {"furthest_move": "O by 1.98 Å", "move_over_0.5_Å": "2 O", "bonds_broken": "2 In–O and 1 Ga–O", "bonds_made": "5 In–O"}, "saddle": {"its_unstable_mode_moves_most": "O", "bonds": ["O–O at 1.985 Å", "O–O at 1.990 Å"], "its_anions": [{"atom": "O", "its_metals_(and_how_many_O_each_has)": "In at 2.14 Å (6 O), In at 2.18 Å (6 O), In at 2.27 Å (5 O)", "Bader_charge_e": -1.02}, {"atom": "O", "its_metals_(and_how_many_O_each_has)": "In at 2.10 Å (5 O), In at 2.11 Å (5 O), In at 2.11 Å (7 O)", "Bader_charge_e": -1.04}, {"atom": "O", "its_metals_(and_how_many_O_each_has)": "In at 2.25 Å (6 O), In at 2.35 Å (7 O)", "Bader_charge_e": -0.66}], "moving_O's_metals": "In at 2.25 Å (6 O), In at 2.35 Å (7 O)", "atoms_within_3.5_Å_of_the_moving_O_xyz": "O 0.00 0.00 0.00; O -0.86 0.08 1.79; O 1.10 0.02 -1.66; In 0.76 1.50 1.50; In -0.75 -0.94 -2.02; In 2.58 -0.66 -0.32; O -0.82 2.66 0.62; O 2.51 1.32 0.39; O -2.70 0.37 -1.05; O 0.14 -2.80 -1.09; In 0.49 -1.29 2.73; Ga -2.27 2.03 -0.35; O 2.00 -2.02 1.23", "imaginary_wavenumber_cm⁻¹": 312}, "end": {"it_is": "a peroxide ion", "bonds": ["O–O at 1.513 Å"], "its_anions": [{"atom": "O", "its_metals_(and_how_many_O_each_has)": "In at 2.13 Å (7 O), In at 2.50 Å (6 O)", "Bader_charge_e": -0.65}, {"atom": "O", "its_metals_(and_how_many_O_each_has)": "In at 2.13 Å (5 O), In at 2.15 Å (5 O), In at 2.31 Å (7 O)", "Bader_charge_e": -0.76}]}, "end_over_the_start_eV": {"r²SCAN": 0.44, "HSE06": 0.51, "DD-PBE0": 0.51, "HISS": 0.57, "HSE06, relaxed": 0.5}, "barrier_eV": {"r²SCAN": 1.08, "HSE06": 1.59, "DD-PBE0": 1.6, "HISS": 2.0, "HSE06, relaxed": 1.6}, "barrier's_range_across_methods": {"eV": 0.92, "percent_of_their_mean": 59}, "zero-point_change_eV": -0.07, "rates": {"100 °C": {"prefactor_THz": 200.0, "log10_of_the_rate_per_second": {"r²SCAN": -0.2, "HSE06": -7.2, "DD-PBE0": -7.4, "HISS": -12.7, "HSE06, relaxed": -7.3}, "range_in_decades": 12.5}, "250 °C": {"prefactor_THz": 140.0, "log10_of_the_rate_per_second": {"r²SCAN": 3.8, "HSE06": -1.2, "DD-PBE0": -1.3, "HISS": -5.1, "HSE06, relaxed": -1.2}, "range_in_decades": 8.9}, "400 °C": {"prefactor_THz": 120.0, "log10_of_the_rate_per_second": {"r²SCAN": 6.0, "HSE06": 2.2, "DD-PBE0": 2.1, "HISS": -0.9, "HSE06, relaxed": 2.1}, "range_in_decades": 6.9}}}], "barriers_of_the_other_hops_that_were_found,_in_r²SCAN_at_the_lower_cutoff_eV": [1.19, 1.26, 1.32, 1.33, 1.38, 1.44, 1.52], "notes": ["In r²SCAN, HSE06, DD-PBE0, HISS and relaxed HSE06, another charge's lowest form lies under the top of every hop that was found, so it may sooner change its charge in a film that has free electrons. Doing so in place may take more."]}], "note_on_the_runs": "A run of rough relaxations has up to four, with the time of all and the steps of the longest.", "run_times": ["rough r²SCAN relaxations of a search, in our DFT code, 21 runs (178 atoms): 391 to 3,192 s each on 4 vCPUs (AMD EPYC, AMD EPYC 9755, Intel Xeon).", "rough r²SCAN bands, with their saddles and descents, in our DFT code, 36 runs (178 atoms): 211 to 5,959 s each on 4 vCPUs (AMD EPYC, AMD EPYC 9755, Intel Xeon).", "r²SCAN saddle search and single point, in our DFT code, 3 runs (178 atoms): 245 to 340 s each on 8 vCPUs (AMD EPYC).", "single points in HSE06, DD-PBE0, HISS, with the search for lower states, in our DFT code, 6 runs (178 atoms): 45 to 87 s each on one H100.", "HSE06 saddle search and single point, in our DFT code, 3 runs (178 atoms): 38 to 50 s each on one H100.", "r²SCAN relaxation and single point, in our DFT code, 3 runs (178 atoms): 220 to 479 s each on 8 vCPUs (AMD EPYC, Intel Xeon).", "HSE06 relaxation and single point, in our DFT code, 3 runs (178 atoms): 30 to 33 s each on one H100.", "the whole cell's rough r²SCAN force constants, by finite differences, in our DFT code, 5 runs (178 atoms): 223 to 286 s each on one H100."]}